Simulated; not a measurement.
{"material": "Pm-3m ErMg(100) on P-4m2 AlInAs₂(001) [zincblende (100)]", "family": "metals on semiconductors and insulators", "design": {"substrate": "AlInAs2", "film": "ErMg", "fit": 1}, "method": "One abrupt interface between two stoichiometric slabs in vacuum, at 0 K, with the film strained to the substrate. Indices are on the axes of each space group's standard setting. Each crystal was relaxed beforehand in r²SCAN+rVV10 in VASP. The learned potential PET-MAD ranked its faces and endings, and with D3 chose the arrangement, and but for magnetic metals and some other magnets set the film's thinning and inner displacements and each slab's far face, which DFT holds as they are. r²SCAN+rVV10 in our DFT code (PAW, 480 eV, dipole correction) relaxed up to 6 Å on each side of the interface, and the same atoms of each slab alone, for up to three pairs of endings. The values are those of the pair with the highest work of separation less the cost of its two cuts, which is the potential's less what the bare slabs gain in DFT. Band edges are those of the unstrained bulk crystals in HSE06, plus any spin–orbit shift from r²SCAN in VASP, lined up by the atoms' potentials in each slab's middle, and followed to the interface along any field there.", "check_against_measurements": {"summary": "The barriers were compared with published measurements on 249 pairs, whatever face was measured and with a pair's two barriers related by its measured gap, and were 0.45 eV off for electrons and 0.53 for holes (root mean square), with the largest misses on wide gaps. Their differences between two substrates under one metal beat predicting none, though for electrons only narrowly without the gaps of over 5 eV, but those between two metals on one substrate didn't: they were 0.44 eV off against 0.38, though 70% of those measured at 0.2 eV or more had the right sign. The works were compared with those of 62 pairs, mostly from liquid drops on ceramics or glass and then raised by 28% (the median by which the solid metals' calculated surface energies exceed their liquids' measured surface tensions), and were 0.76 J/m² too high on average, most of all on nitrides, SiC and diamond, and their differences were worse than predicting none (1.04 against 0.54 J/m²). The dipole is unchecked. Where two metals' barriers were calculated to differ by 0.65 eV or more, the measured difference was typically a third of that, so a ranking of metals is the calculation's, and may not hold in real contacts. The 25 electron barriers that were calculated at 0.6 eV or less, with 1.5 eV or more for holes, were 0.5 eV too low on average. About a fifth of the library was added after this comparison: most of its magnets, ordered alloys and semimetals, every crystal of over 24 atoms, and those with Pr, Nd or a noble gas. Eleven electron barriers with those metals, seven of them Cr's, were then 0.77 eV off, or 0.43 without Cr on BN, which was 2.2 eV too low. Three more were stopped unfinished.", "properties": {"electron barrier": {"bar": "missed, with an error in a change of substrate of 0.63 eV, against a bar of 0.40 and 1.31 for predicting no change", "least_change_taken_as_resolved": "0.65 eV"}, "hole barrier": {"bar": "missed, with an error in a change of substrate of 0.80 eV, against a bar of 0.40 and 1.71 for predicting no change", "least_change_taken_as_resolved": "0.8 eV"}}, "failed": {"a barrier's change between two metals on one substrate": "an error of 0.44 eV, against a bar of 0.40 and 0.38 for predicting no change", "work of separation": "an error in a change of 1.04 J/m², against a bar of 0.45 and 0.54 for predicting no change"}}, "warnings": ["AlInAs₂'s bare levels, and so the dipole, are those of its partly filled plane, and may be far from a real surface's.", "The 4f electrons of Er are held in the core, as for a trivalent atom, by pslibrary's PAW files with an added f projector that was set by agreement with VASP.", "AlInAs₂ is a small ordered cell, which stands for a crystal whose mixed atoms are usually disordered. Its gap and band edges may differ from a random one's by a few tenths of an eV.", "Nothing tests whether the two crystals would react, or whether this interface could be grown. Other faces, endings or oxygen contents can give very different values."], "caution": "Some of these results are doubtful; see the notes after them.", "substrate": {"formula": "AlInAs2", "space_group": "P-4m2", "lattice_lengths_A": [4.14, 4.14, 5.898], "face": "(001)", "cells_in_the_ending": 2, "outer_planes_before_relaxing": "In, As₂ at 1.6 Å, Al₂ at 2.9 Å", "hse06_gap_eV": 1.4, "r2scan_rvv10_gap_without_spin_orbit_coupling_eV": 1.22, "spin_orbit_coupling_included": true, "bare_ionisation_energy_eV": 4.91, "bare_electron_affinity_eV": 3.51}, "film": {"formula": "ErMg", "space_group": "Pm-3m", "lattice_lengths_A": [3.749, 3.749, 3.749], "face": "(100)", "cells_in_the_ending": 1, "outer_planes_before_relaxing": "Er, Mg at 1.9 Å", "note": "The lattice lengths are the unstrained crystal's, and the bare levels the strained film's.", "bare_work_function_eV": 3.08}, "fit": "5 cells of ErMg(100) on 4 of AlInAs₂(001), with [02-1] along [010], in 68.6 Å² and 104 atoms; the film is strained by −1.2% and −1.2% in the plane and +1.7% along its normal", "values": {"electron_barrier_eV": 0.58, "hole_barrier_eV": 0.82, "work_of_separation_J_per_m2": 2.61, "shortest_distance_across_A": 2.67, "interface_dipole_eV": -1.01}, "standard_errors": {}, "definitions": {"electron_barrier_eV": "The substrate's conduction edge less the Fermi level.", "hole_barrier_eV": "The Fermi level less the substrate's valence edge.", "work_of_separation_J_per_m2": "The energy to part the interface into two relaxed slabs, with the film still strained.", "shortest_distance_across_A": "The shortest distance between an atom of the substrate and one of the film.", "interface_dipole_eV": "How far joining raises the film's levels against the substrate's, from where a common vacuum level puts them."}, "search": ["the learned potential PET-MAD, with D3's dispersion, relaxed 32 placings of 2 pairs of endings, and has a work of separation of 2.56 J/m² for this one", "AlInAs₂(001) is made neutral by a partly filled outer plane, and ends, before relaxing and in 2 cells of its face, in In, As₂ at 1.6 Å, Al₂ at 2.9 Å", "ErMg ends, before relaxing and in one cell of its face, in Er, Mg at 1.9 Å", "AlInAs₂'s indices are on its ordered cell's axes, and its (001) is the (100) face of its parent zincblende", "the potential has no spin, and was given Y in place of Er"], "other_endings": ["in the same DFT with ErMg ending in Mg, Er at 1.9 Å, which ranks 1.21 J/m² behind: electron barrier 0.75 eV, hole barrier 0.65 eV, dipole −0.72 eV and work of separation 1.44 J/m² (its joined cell's furthest atom, of Mg, moved 1.55 Å; less sure, for a rearranged joined cell)"], "bonding": "shortest distance across 2.67 Å (Mg–As, the film's atom first); contacts within 1.17 times their covalent radii and 0.7 Å of both atoms' shortest: Mg–As 1.5 per nm² at 2.67 Å, Er–As 16.0 per nm² at 2.73–3.30 Å, Er–In 8.8 per nm² at 2.87–3.23 Å", "structure": {"cell_A": [[0.0, 8.28, 0.0], [-8.28, 0.0, 0.0], [0.0, 0.0, 50.4]], "symbols": "In As As Al Al As As In In As As Al Al As As In In As As Al Al As As In In As As Al Al As As In In As As Al Al As As In In As As Al Al As As In In As As Al Al As As In In As As Al Al As As In Mg Er Mg Er Mg Er Mg Er Mg Er Mg Er Mg Er Mg Er Mg Er Mg Er Mg Er Mg Er Mg Er Mg Er Mg Er Mg Er Mg Er Mg Er Mg Er Mg Er", "substrate_atoms": 64, "positions_from_the_learned_potential_A": [[-0.0, 0.01, 6.73], [-8.28, 5.82, 6.93], [-0.0, 2.47, 6.93], [-6.21, 2.07, 8.36], [-6.21, 6.21, 8.36], [-6.19, 4.14, 9.73], [-2.09, 4.14, 9.73], [0.0, 0.0, 11.33], [0.0, 4.14, 11.33], [0.0, 6.21, 12.93], [0.0, 2.07, 12.93], [-6.21, 2.07, 14.28], [-6.21, 6.21, 14.28], [-6.21, 4.14, 15.63], [-2.07, 4.14, 15.63], [0.0, 0.0, 17.23], [0.0, 4.14, 17.23], [0.0, 6.21, 18.83], [0.0, 2.07, 18.83], [-6.21, 2.07, 20.18], [-6.21, 6.21, 20.18], [-6.21, 4.14, 21.53], [-2.07, 4.14, 21.53], [0.0, 0.0, 23.13], [0.0, 4.14, 23.13], [-8.19, 6.18, 24.77], [-0.07, 2.07, 24.86], [-6.19, 2.07, 26.1], [-6.04, 6.01, 26.04], [-6.02, 3.99, 27.69], [-2.18, 4.4, 27.66], [-8.15, 7.13, 27.96], [-4.14, 4.15, 6.73], [-4.14, 1.68, 6.93], [-4.14, 6.61, 6.93], [-2.07, 6.21, 8.36], [-2.07, 2.07, 8.36], [-2.05, 8.28, 9.73], [-6.23, 8.28, 9.73], [-4.14, 4.14, 11.33], [-4.14, 0.0, 11.33], [-4.14, 2.07, 12.93], [-4.14, 6.21, 12.93], [-2.07, 6.21, 14.28], [-2.07, 2.07, 14.28], [-2.07, 0.0, 15.63], [-6.21, 0.0, 15.63], [-4.14, 4.14, 17.23], [-4.14, 0.0, 17.23], [-4.14, 2.07, 18.83], [-4.14, 6.21, 18.83], [-2.07, 6.21, 20.18], [-2.07, 2.07, 20.18], [-2.07, 0.0, 21.53], [-6.21, 0.0, 21.53], [-4.14, 4.14, 23.13], [-4.14, 0.0, 23.13], [-4.18, 2.11, 24.69], [-4.03, 6.2, 24.67], [-2.02, 6.22, 26.09], [-2.23, 2.31, 26.19], [-0.79, 1.52, 29.32], [-5.75, 8.19, 27.39], [-2.76, 0.07, 27.61], [-2.41, 4.96, 43.67], [-4.89, 5.78, 41.65], [-2.41, 4.96, 39.68], [-4.89, 5.79, 37.74], [-2.41, 4.96, 35.84], [-4.83, 5.81, 33.89], [-2.57, 4.7, 31.82], [-4.48, 6.0, 29.03], [-7.37, 6.61, 43.67], [-1.58, 7.44, 41.65], [-7.37, 6.61, 39.68], [-1.58, 7.44, 37.74], [-7.38, 6.61, 35.84], [-1.54, 7.41, 33.87], [-7.08, 6.47, 31.77], [-1.58, 7.34, 30.43], [-0.75, 1.64, 43.67], [-3.24, 2.47, 41.65], [-0.75, 1.65, 39.68], [-3.24, 2.47, 37.74], [-0.75, 1.65, 35.84], [-3.29, 2.43, 33.94], [-0.91, 1.81, 31.94], [-3.46, 2.53, 29.28], [-5.72, 3.3, 43.67], [-8.2, 4.13, 41.65], [-5.72, 3.3, 39.68], [-8.2, 4.13, 37.74], [-5.72, 3.3, 35.84], [-8.2, 4.18, 33.81], [-5.63, 3.44, 31.79], [-8.24, 4.19, 29.5], [-4.06, 8.27, 43.67], [-6.55, 0.82, 41.65], [-4.06, 8.27, 39.68], [-6.55, 0.82, 37.74], [-4.06, 8.27, 35.84], [-6.6, 0.83, 33.83], [-4.11, 0.03, 31.88], [-6.55, 0.79, 30.03]], "relaxed_positions_A": [[-0.0, 0.01, 6.73], [-8.28, 5.82, 6.93], [-0.0, 2.47, 6.93], [-6.21, 2.07, 8.36], [-6.21, 6.21, 8.36], [-6.19, 4.14, 9.73], [-2.09, 4.14, 9.73], [0.0, 0.0, 11.33], [0.0, 4.14, 11.33], [0.0, 6.21, 12.93], [0.0, 2.07, 12.93], [-6.21, 2.07, 14.28], [-6.21, 6.21, 14.28], [-6.21, 4.14, 15.63], [-2.07, 4.14, 15.63], [0.0, 0.0, 17.23], [0.0, 4.14, 17.23], [0.0, 6.21, 18.83], [0.0, 2.07, 18.83], [-6.21, 2.07, 20.18], [-6.21, 6.21, 20.18], [-6.21, 4.14, 21.53], [-2.07, 4.14, 21.53], [0.0, 0.0, 23.13], [0.0, 4.14, 23.13], [-8.29, 6.21, 24.76], [-0.17, 2.07, 24.84], [-6.29, 2.14, 26.03], [-6.05, 6.08, 25.82], [-6.13, 4.18, 27.5], [-2.27, 4.33, 27.75], [-7.75, 6.87, 28.18], [-4.14, 4.15, 6.73], [-4.14, 1.68, 6.93], [-4.14, 6.61, 6.93], [-2.07, 6.21, 8.36], [-2.07, 2.07, 8.36], [-2.05, 8.28, 9.73], [-6.23, 8.28, 9.73], [-4.14, 4.14, 11.33], [-4.14, 0.0, 11.33], [-4.14, 2.07, 12.93], [-4.14, 6.21, 12.93], [-2.07, 6.21, 14.28], [-2.07, 2.07, 14.28], [-2.07, 0.0, 15.63], [-6.21, 0.0, 15.63], [-4.14, 4.14, 17.23], [-4.14, 0.0, 17.23], [-4.14, 2.07, 18.83], [-4.14, 6.21, 18.83], [-2.07, 6.21, 20.18], [-2.07, 2.07, 20.18], [-2.07, 0.0, 21.53], [-6.21, 0.0, 21.53], [-4.14, 4.14, 23.13], [-4.14, 0.0, 23.13], [-4.21, 2.12, 24.7], [-3.92, 6.19, 24.66], [-1.99, 6.3, 26.34], [-2.29, 2.23, 26.3], [-0.42, 1.42, 29.11], [-5.71, 8.18, 27.14], [-3.02, 0.1, 27.79], [-2.16, 4.96, 43.34], [-4.65, 5.79, 41.33], [-2.16, 4.96, 39.35], [-4.65, 5.79, 37.42], [-2.16, 4.96, 35.51], [-4.63, 5.81, 33.73], [-2.29, 4.85, 31.83], [-4.45, 5.8, 29.05], [-7.13, 6.62, 43.34], [-1.33, 7.44, 41.33], [-7.13, 6.62, 39.35], [-1.34, 7.45, 37.42], [-7.13, 6.62, 35.51], [-1.31, 7.45, 33.69], [-6.9, 6.54, 31.55], [-1.41, 7.35, 30.23], [-0.5, 1.65, 43.34], [-2.99, 2.48, 41.33], [-0.5, 1.65, 39.35], [-2.99, 2.48, 37.42], [-0.51, 1.65, 35.51], [-3.01, 2.39, 33.66], [-0.49, 1.72, 31.77], [-2.91, 2.49, 29.69], [-5.47, 3.31, 43.34], [-7.96, 4.13, 41.33], [-5.47, 3.31, 39.35], [-7.96, 4.13, 37.42], [-5.48, 3.31, 35.51], [-7.97, 4.19, 33.61], [-5.45, 3.45, 31.68], [-8.14, 4.11, 29.45], [-3.82, 8.27, 43.34], [-6.3, 0.82, 41.33], [-3.82, 8.27, 39.35], [-6.3, 0.82, 37.42], [-3.82, 8.27, 35.51], [-6.32, 0.83, 33.64], [-3.88, -0.06, 31.79], [-6.11, 0.87, 29.78]], "largest_force_eV_per_A": 0.041}, "notes_on_the_results": {"known_limit": "Under AlInAs₂(001), the ordered cell's planes have unlike shares of its two mixed elements, where a random alloy's are alike. So the bare levels and the values there belong to that ordering and ending, and needn't be the alloy's. Against measurements of liquid metals on crystals with a gap, this method's works of separation did worse than predicting no change. They are those of ideal, clean faces, and can be many times the measured ones, above all on diamond, SiC and nitrides. Where our DFT code holds a lanthanide's 4f shell in the core, it uses pslibrary's PAW files with an added f projector. That projector was set by agreement with VASP, so a repeat in VASP isn't wholly independent. ", "warnings": ["The joined cell has rearranged, moving an atom of In in AlInAs₂ by 2.9 Å, and another search could end elsewhere."]}, "run_times": ["structure search with the learned potential PET-MAD and D3 (104 atoms): 273 s on 16 vCPUs (AMD EPYC).", "r²SCAN+rVV10 potentials and edges of a bulk crystal in our DFT code (4 atoms): 4 s on 16 vCPUs (AMD EPYC).", "HSE06 band edges of a bulk crystal in our DFT code (4 atoms): 7 s on 16 vCPUs (AMD EPYC).", "r²SCAN+rVV10 relaxation of a slab in our DFT code, 5 runs (40 to 104 atoms): 36 to 353 s each on 16 vCPUs (AMD EPYC, Intel Xeon).", "r²SCAN+rVV10 single point of a slab in our DFT code, 5 runs (40 to 104 atoms): 37 to 256 s each on 16 vCPUs (AMD EPYC, Intel Xeon)."]}